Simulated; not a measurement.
{"film": "amorphous In–Ga oxide (In:Ga = 2:1)", "defect": "an added O₂ molecule", "series": "O₂ molecules in amorphous In–Ga oxide (In:Ga = 2:1), from site to site", "method": "Plane-wave PAW DFT in our DFT code, at the one k-point (¼, ¼, ¼) and at the film's own fixed lattice. r²SCAN found the structures, with the middle of a smooth cutoff at 330 eV in the searches and then at 540 eV. HSE06, DD-PBE0 and HISS are single points at those structures, at 510 eV. DD-PBE0 has 1/ε∞ = 0.259 of exact exchange, by the film's calculated ε∞, and HISS is a double range-separated hybrid. An even number of electrons was relaxed without spin, and then tested for a lower magnetic state in r²SCAN, but not in the hybrids. \"HSE06, relaxed\" is no single point, but has each structure converged again in HSE06. At each charge DFT relaxed starting structures about the site. Where a first round of those gave a form of the wanted sort, with an even number of electrons, a learned potential proposed more. The lowest form of that sort was taken, which needn't be the lowest in the cell. Where hops were searched, it then settled, step by step, into any lower minimum that it reaches with its charge kept, either over less than 0.2 eV or, if that minimum is no hop away, by a way no higher than its lowest hop. The film wasn't annealed about it. The two added O stay bonded: as a molecule at 0, a superoxide at −1 and a peroxide at −2. Unlike other even forms, the molecule was relaxed with spin, as a triplet, and has to keep at least 1.4 of its spin of 2 on its own atoms. Two separate added O may lie lower, and so may the charge −4, as two oxide ions. The first starts lay within about 3.5 Å of the chosen O, and were followed wherever they relaxed to. No dispersion correction was added, which would lower a molecule's energy in the film. Its turning and rattling are treated as harmonic vibrations, which is crude in a wide void. A hop moves the defect by over 1.5 Å, or changes which anions are bonded to each other. It keeps its charge all the way, and in r²SCAN has a barrier back of at least 0.15 eV. Ways on which the charge leaves for a band weren't aimed at, and don't count. A hop may only cross the void that it's in, and leaving that can take several times as much, so the lowest doesn't show how mobile it is. It starts beside its cell's widest void, so the barriers to leaving that are probably higher than those between narrower places. Only the triplet's moves to other voids were aimed at, and at most sites only to those in which the molecule has at least 1.6 of its spin. That shuts out narrow voids, and any where it shares its spin with the film's O. A way counts if it keeps 1.4 at every minimum, though it may have less at a saddle. Splitting, or bonding to the film's O as a singlet, may be easier. A hop's barrier is r²SCAN's highest saddle over the start, with no zero-point energy or correction for images. Where it has several, those within 0.1 eV of that one were tested too, and some lower ones, as where its prefactor is large. Its rate adds the waiting time over any of them that lengthens the wait by a quarter or more in some method. An untested one may still be the slowest. A rate is along that one way, and counts no time in any minimum but the start. A hop's end may fall further. A single hop may be undone, so these aren't the activation energies of diffusion. Climbing-image nudged elastic bands (NEBs) ran towards the likeliest neighbouring minima. A saddle was sought at each hump, and any that converged was relaxed down both sides, until saddles, or NEBs with no hump, joined the two ends, or a few rounds had run. The lowest hops found are given, with each sort of end in turn. Rates are from harmonic transition-state theory with quantum modes and no thermal expansion, times Skodje and Truhlar's tunnelling factor for a parabolic barrier. A prefactor is one saddle's rate divided by exp(−barrier/kT), so it includes the zero-point energy, which the barrier leaves out. Every method's rate has r²SCAN's prefactor, in which any other mode within 15 cm⁻¹ of zero counts as 15. The modes are the whole cell's, at the lower cutoff. Structures and charges are r²SCAN's. A way that was still unjoined after a few rounds of NEBs was dropped, unless those put it under every joined hop, in which case more were run. In, Ga and Zn count as bonded to O, F or N within 2.65, 2.35 and 2.5 Å, and to Cl within 0.35 more. Two anions are bonded within 2.1 Å, or 2.3 with Cl. A metal's count of O leaves out an added O₂. Its bond to O is broken or made if it passes that length by 0.15 Å on both sides.", "film's_making": "The film is modelled by 8 cubic, periodic and stoichiometric cells of 180 atoms, with no surface and no hydrogen of their own. A learned potential cooled each from a melt, at 10 K/ps from 1,900 to 700 K, at no pressure. r²SCAN relaxed the cells to zero pressure, though a cube keeps a shear stress of about 1 GPa, and aged them: it put a vacancy (neutral, and +2) or a proton at each O, or a hydride beside each metal atom, relaxed, undid that and relaxed again, and kept any form that was over 0.04 eV lower with no O–O or metal–metal bond. A wider search can still find lower ones. A sputtered or ALD film isn't made so, and its structure may differ.", "known_errors": "At 14 sites of seven such defects in two compositions, r²SCAN's search was repeated with about twice the starts and paths. Two, of F and Cl in an O's place, found lower starts and hadn't ended. Of the others' 14 lowest barriers, eight stayed within 0.05 eV, and six fell, by 3 to 23%, so a lower hop is often missed. Converged again in cells four times as large, in r²SCAN at the lower cutoff, 13 barriers moved by 0.06 eV (root mean square; 4% of their mean), and one of them by about 20%. Another, which moves 26 atoms, didn't converge there. At the same structures, 94 r²SCAN barriers, none of them O₂'s, differed in VASP by 0.05 eV (root mean square; 4% of their mean), and the oxide ion's by 9%. Against the RPA at the same structures, 131 barriers of F, Cl, N₂ and the oxide ion differed by 8% in r²SCAN, 4% in HSE06, 5% in DD-PBE0 and 14% in HISS (root mean squares, over their mean of 1.3 eV). These defects' prefactors weren't tested, and nor was the harmonic approximation.", "lab_check": "We know of no measured barrier or rate that is surely this defect's, so these values are unchecked.", "cell": {"atoms": "In48 Ga24 O108", "side_Å": 13.28, "film's_density_g/cm³": 6.44}, "site": "cell 6, site 177, an O that was chosen beside its cell's widest void", "charges": [{"charge": "0", "start": {"it_is": "a triplet O₂ molecule", "bonds": ["O–O at 1.210 Å"], "its_anions": [{"atom": "O", "its_metals_(and_how_many_O_each_has)": "In at 2.60 Å (5 O)", "Bader_charge_e": -0.09, "spin": 0.87}, {"atom": "O", "its_metals_(and_how_many_O_each_has)": "In at 2.54 Å (5 O)", "Bader_charge_e": -0.04, "spin": 0.92}]}, "other_charges'_lowest_forms,_with_electrons_at_the_conduction_edge": {"−1": {"away_Å": 0.2, "over_this_start,_with_that_move_but_no_barrier_eV": {"r²SCAN": -0.49, "HSE06": -0.76, "DD-PBE0": -1.11, "HISS": -1.33, "HSE06, relaxed": -0.79}}, "−2": {"away_Å": 2.3, "over_this_start,_with_that_move_but_no_barrier_eV": {"r²SCAN": -1.52, "HSE06": -1.69, "DD-PBE0": -2.4, "HISS": -2.66, "HSE06, relaxed": -1.71}}}, "search": "12 relaxations at neighbouring places, 5 NEBs and 6 saddles, some of which may be the same", "hops": [{"hop": "O₂ moves to another place", "its_move_Å": 4.88, "saddles_on_the_way": 2, "film's_change": {"furthest_move": "O by 5.81 Å", "move_over_0.5_Å": "7 O and 4 In", "bonds_broken": "7 In–O and 3 Ga–O", "bonds_made": "6 In–O and 1 Ga–O"}, "saddle": {"its_unstable_mode_moves_most": "O", "bonds": ["O–O at 1.231 Å"], "its_anions": [{"atom": "O", "its_metals_(and_how_many_O_each_has)": "In at 2.47 Å (4 O)", "Bader_charge_e": -0.12, "spin": 0.85}, {"atom": "O", "its_metals_(and_how_many_O_each_has)": "In at 2.61 Å (6 O)", "Bader_charge_e": -0.1, "spin": 0.85}], "moving_O's_metals": "In at 2.61 Å (6 O)", "atoms_within_3.5_Å_of_the_moving_O_xyz": "O 0.00 0.00 0.00; O 0.92 0.62 0.54; O 0.38 -2.44 -0.31; O -1.07 1.27 1.93; In 1.86 -1.29 -1.31; In -0.57 2.58 0.43; O 0.17 -0.85 -2.59; O 2.33 0.76 -1.35; O 0.59 -1.18 2.49; O -0.32 2.36 -1.63; In -0.59 -2.74 1.59; Ga -0.15 0.36 3.26; In -1.10 -2.45 -1.89; O 3.11 -1.16 0.55; Ga 1.39 1.97 -2.45", "imaginary_wavenumber_cm⁻¹": 88}, "end": {"it_is": "a triplet O₂ molecule", "bonds": ["O–O at 1.225 Å"], "its_anions": [{"atom": "O", "its_metals_(and_how_many_O_each_has)": "none", "Bader_charge_e": -0.05, "spin": 0.9}, {"atom": "O", "its_metals_(and_how_many_O_each_has)": "In at 2.47 Å (4 O)", "Bader_charge_e": -0.18, "spin": 0.79}]}, "end_over_the_start_eV": {"r²SCAN": 0.9, "HSE06": 1.1, "DD-PBE0": 1.09, "HISS": 1.08, "HSE06, relaxed": 1.09}, "barrier_eV": {"r²SCAN": 2.2, "HSE06": 2.41, "DD-PBE0": 2.41, "HISS": 2.58, "HSE06, relaxed": 2.4}, "barrier's_range_across_methods": {"eV": 0.37, "percent_of_their_mean": 15}, "zero-point_change_eV": -0.01, "rates": {"100 °C": {"prefactor_THz": 1.7, "log10_of_the_rate_per_second": {"r²SCAN": -17.5, "HSE06": -20.4, "DD-PBE0": -20.3, "HISS": -22.5, "HSE06, relaxed": -20.2}, "range_in_decades": 5.0}, "250 °C": {"prefactor_THz": 1.6, "log10_of_the_rate_per_second": {"r²SCAN": -9.0, "HSE06": -11.1, "DD-PBE0": -11.0, "HISS": -12.6, "HSE06, relaxed": -10.9}, "range_in_decades": 3.6}, "400 °C": {"prefactor_THz": 1.5, "log10_of_the_rate_per_second": {"r²SCAN": -4.3, "HSE06": -5.9, "DD-PBE0": -5.9, "HISS": -7.1, "HSE06, relaxed": -5.8}, "range_in_decades": 2.8}}}], "notes": ["In r²SCAN, HSE06, DD-PBE0, HISS and relaxed HSE06, another charge's lowest form lies under the top of every hop that was found, so it may sooner change its charge in a film that has free electrons. Doing so in place may take more."]}], "note_on_the_runs": "A run of rough relaxations has up to four, with the time of all and the steps of the longest.", "run_times": ["rough r²SCAN relaxations of a search, in our DFT code, 3 runs (182 atoms): 765 to 1,785 s each on 8 vCPUs (AMD EPYC, AMD EPYC 9755, Intel Xeon).", "rough r²SCAN bands, with their saddles and descents, in our DFT code, 5 runs (182 atoms): 467 to 9,759 s each on 8 vCPUs (AMD EPYC, AMD EPYC 9755, Intel Xeon).", "r²SCAN saddle search and single point, in our DFT code (182 atoms): 1,714 s on 16 vCPUs (Intel Xeon).", "single points in HSE06, DD-PBE0, HISS, with the search for lower states, in our DFT code, 2 runs (182 atoms): 316 to 403 s each on one H100.", "HSE06 saddle search and single point, in our DFT code (182 atoms): 141 s on one H100.", "r²SCAN relaxation and single point, in our DFT code (182 atoms): 2,464 s on 16 vCPUs (Intel Xeon).", "HSE06 relaxation and single point, in our DFT code (182 atoms): 92 s on one H100.", "the whole cell's rough r²SCAN force constants, by finite differences, in our DFT code, 2 runs (182 atoms): 370 to 398 s each on one H100."]}